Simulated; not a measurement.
{"property": "wetting of a surface by a metal: the energies of its first pseudomorphic layers", "metal": "Rh", "substrate": "Os(0001)", "series": ["Whole layers on Os(0001), by the metal", "Whole layers of Rh, by the substrate"], "slab": "The slab was cut from the bulk crystal, and its lowest 2 atoms are held. Its cell has 8 atoms.", "method": "Plane-wave PAW DFT, with a dipole correction, a 17×17 k-mesh and 0.15 eV of Gaussian smearing, from which the energies are extrapolated to none. r²SCAN+rVV10 (cutoff 570 eV) chose the structures. PBEsol (420 eV), rev-vdW-DF2 (420 eV) and RPBE (420 eV) relaxed those again wherever they give a value, with no wider search. Each of these has its own lattice constant, with r²SCAN+rVV10's c/a. In the DFT code each final energy had a search for lower electronic states with collinear spins, which doesn't try every magnetic order. There is no spin–orbit, zero-point or thermal term, and no vibrations were calculated. The free atom is in each method's lowest state, which needn't be the real atom's.", "search": "Each layer has one atom in the face's smallest cell. It was relaxed from each deep hollow of the best stack so far. Each method then relaxed the best again from a shifted start with no symmetry, while the other places may be saddles. The buried layer began as the first, with its atom and the substrate's top one swapped. The face's smallest cell allows nothing with a longer period, such as a slightly denser or looser layer, a dislocation, a ripple, or an alloy or antiferromagnetic order within a layer, any of which could lie lower. The clean face is unreconstructed too, which favours wetting where the real one reconstructs.", "definitions": "A layer's energy is the best stack's with it less the best without it, for each atom, over the unstrained bulk metal. If the first is negative, a whole layer is lower than large islands on this bare surface, so the metal wets it in equilibrium. If it's positive, this pseudomorphic layer alone doesn't wet.", "known_errors": "This method missed our own mark against measurements. In r²SCAN+rVV10 the first layer's sign gave the observed growth in 29 of 35 pairs, and wrongly said 'wets' in 1 and 'does not wet' in 5, while guessing that metals alone are wetted gets 29. Most of the latter misses are cobalt's. Real growth needn't be in equilibrium, and no nitride or carbide was among those pairs. On twelve of their own faces, metals' layers, which should be zero, were within 0.04 eV of it (about 1% of their cohesive energies). The smallest cell can hold a layer that isn't stable. Growing a stack layer by layer can miss a lower one. ", "layers'_energies_over_the_bulk_metal_eV": {"layer 1": {"r²SCAN+rVV10": -0.4, "PBEsol": -0.39, "rev-vdW-DF2": -0.39, "RPBE": -0.41}, "layer 2": {"r²SCAN+rVV10": 0.04, "PBEsol": 0.06, "rev-vdW-DF2": 0.05, "RPBE": 0.03}, "layer 3": {"r²SCAN+rVV10": 0.06, "PBEsol": 0.07, "rev-vdW-DF2": 0.06, "RPBE": 0.06}}, "agreement_on_the_sign": {"layer 1": "all 4 methods agree", "layer 2": "too close to tell, as a value is within 0.04 eV of zero", "layer 3": "all 4 methods agree"}, "first_layer's_change_of_the_surface_energy_J_per_m2": {"r²SCAN+rVV10": -1.0, "PBEsol": -0.97, "rev-vdW-DF2": -0.95, "RPBE": -1.0}, "first_layer's_binding_against_free_atoms_eV": {"r²SCAN+rVV10": 6.19, "PBEsol": 7.07, "rev-vdW-DF2": 6.5, "RPBE": 5.4}, "first_layer_buried_under_the_substrate's_top_layer_over_lying_on_it_eV": {"r²SCAN+rVV10": 0.63, "PBEsol": 0.58, "rev-vdW-DF2": 0.58, "RPBE": 0.61}, "free_atom's_unpaired_electrons": {"r²SCAN+rVV10": 3.0, "PBEsol": 3.0, "rev-vdW-DF2": 3.0, "RPBE": 3.0}, "bulk_metal_cohesive_energy_eV": {"r²SCAN+rVV10": 5.79, "PBEsol": 6.68, "rev-vdW-DF2": 6.11, "RPBE": 4.99}, "in_r²SCAN+rVV10": {"surface_cell_ang": [[2.731, 0.0], [1.365, 2.365]], "bulk_metal": "fcc, with a = 3.788 Å", "principal_strains_of_the_layers_percent": {"against its own fcc (111)": [1.9, 1.9]}, "clean_slab": {"work_function_eV": 5.43}, "with 1 layer": {"neighbours_beneath_from_the_first_layer_up": ["3 Os at 2.64 Å, and straight above Os at a depth of 4.24 Å"], "top_layer's_other_places_over_this_one_eV": {"3 Os at 2.67 Å": 0.05}, "bader_charges_from_the_first_layer_up_e": [-0.11], "Hirshfeld_moments_from_the_first_layer_up_muB": [0.38], "top_layer's_d_band_centre_within_-10_to_8_eV_of_the_Fermi_level_eV": -2.02, "work_function_eV": 5.04, "atoms_ang": ["Os 0.000 0.000 2.000", "Os 2.731 1.577 4.155", "Os 0.000 0.000 6.300", "Os 2.731 1.577 8.469", "Os 0.000 0.000 10.612", "Os 2.731 1.577 12.769", "Os 0.000 0.000 14.934", "Os 2.730 1.577 17.050", "Rh 4.096 2.365 19.172"]}, "with 2 layers": {"neighbours_beneath_from_the_first_layer_up": ["3 Os at 2.66 Å, and straight above Os at a depth of 4.26 Å", "3 Rh at 2.68 Å"], "top_layer's_other_places_over_this_one_eV": {"3 Rh at 2.67 Å, and straight above Os at a depth of 4.29 Å": 0.01}, "bader_charges_from_the_first_layer_up_e": [0.02, -0.08], "Hirshfeld_moments_from_the_first_layer_up_muB": [0.0, 0.0], "top_layer's_d_band_centre_within_-10_to_8_eV_of_the_Fermi_level_eV": -1.7, "work_function_eV": 5.21, "atoms_ang": ["Os 0.000 0.000 2.000", "Os 2.731 1.577 4.155", "Os 0.000 0.000 6.295", "Os 2.730 1.577 8.467", "Os 0.000 0.000 10.616", "Os 2.730 1.577 12.762", "Os 0.000 0.000 14.929", "Os 2.730 1.576 17.053", "Rh 4.096 2.365 19.190", "Rh 5.461 3.153 21.356"]}, "with 3 layers": {"neighbours_beneath_from_the_first_layer_up": ["3 Os at 2.67 Å, and straight above Os at a depth of 4.28 Å", "3 Rh at 2.71 Å", "3 Rh at 2.64 Å, and straight above Os at a depth of 6.48 Å"], "top_layer's_other_places_over_this_one_eV": {"3 Rh at 2.65 Å, and straight above Rh at a depth of 4.35 Å": 0.04}, "bader_charges_from_the_first_layer_up_e": [-0.04, 0.03, -0.04], "Hirshfeld_moments_from_the_first_layer_up_muB": [-0.02, 0.33, 0.59], "top_layer's_d_band_centre_within_-10_to_8_eV_of_the_Fermi_level_eV": -1.84, "work_function_eV": 5.15, "atoms_ang": ["Os 0.000 0.000 2.000", "Os 2.731 1.577 4.155", "Os 0.000 0.000 6.298", "Os 2.730 1.577 8.467", "Os -0.001 0.000 10.616", "Os 2.730 1.577 12.770", "Os -0.001 0.000 14.930", "Os 2.730 1.577 17.052", "Rh 4.095 2.365 19.208", "Rh 5.461 3.153 21.415", "Rh 6.826 3.942 23.530"]}, "with the buried layer": {"top_atoms_ang": ["Os 2.722 1.581 12.770", "Os -0.009 0.005 14.897", "Rh 2.720 1.583 17.087", "Os 4.085 2.371 19.194"]}}, "run_times": ["r²SCAN+rVV10 relaxation of a bulk metal in the DFT code, 2 runs (1 to 2 atoms): 12 to 18 s each on 8 vCPUs (AMD EPYC).", "r²SCAN+rVV10 relaxation of a clean slab (8 atoms): 87 s on 16 vCPUs (AMD EPYC).", "r²SCAN+rVV10 relaxation of whole layers, with the search for lower states, in the DFT code, 8 runs (9 to 11 atoms): 173 to 1,130 s each on 8 vCPUs (AMD EPYC).", "r²SCAN+rVV10 relaxation of whole layers from a shifted start, with no symmetry, in the DFT code, 4 runs (9 to 11 atoms): 62 to 196 s each on 8 vCPUs (AMD EPYC).", "PBEsol relaxation of a bulk metal in the DFT code, 2 runs (1 to 2 atoms): 8 to 9 s each on 8 vCPUs (AMD EPYC).", "PBEsol relaxation of a clean slab (8 atoms): 6 s on 16 vCPUs (AMD EPYC).", "PBEsol relaxation of whole layers, with the search for lower states, in the DFT code, 4 runs (9 to 11 atoms): 73 to 132 s each on 8 vCPUs (AMD EPYC).", "PBEsol relaxation of whole layers from a shifted start, with no symmetry, in the DFT code, 4 runs (9 to 11 atoms): 37 to 48 s each on 8 vCPUs (AMD EPYC).", "rev-vdW-DF2 relaxation of a bulk metal in the DFT code, 2 runs (1 to 2 atoms): 8 to 17 s each on 8 vCPUs (AMD EPYC).", "rev-vdW-DF2 relaxation of a clean slab (8 atoms): 6 s on 16 vCPUs (AMD EPYC).", "rev-vdW-DF2 relaxation of whole layers, with the search for lower states, in the DFT code, 4 runs (9 to 11 atoms): 82 to 179 s each on 8 vCPUs (AMD EPYC).", "rev-vdW-DF2 relaxation of whole layers from a shifted start, with no symmetry, in the DFT code, 4 runs (9 to 11 atoms): 39 to 56 s each on 8 vCPUs (AMD EPYC).", "RPBE relaxation of a bulk metal in the DFT code, 2 runs (1 to 2 atoms): 8 to 9 s each on 8 vCPUs (AMD EPYC).", "RPBE relaxation of a clean slab (8 atoms): 6 s on 16 vCPUs (AMD EPYC).", "RPBE relaxation of whole layers, with the search for lower states, in the DFT code, 4 runs (9 to 11 atoms): 87 to 175 s each on 8 vCPUs (AMD EPYC).", "RPBE relaxation of whole layers from a shifted start, with no symmetry, in the DFT code, 4 runs (9 to 11 atoms): 28 to 53 s each on 8 vCPUs (AMD EPYC).", "r²SCAN+rVV10 single point of a clean slab, with the search for lower states, in the DFT code (8 atoms): 70 s on 16 vCPUs (AMD EPYC).", "r²SCAN+rVV10 states of a free atom in the DFT code (1 atoms): 56 s on 8 vCPUs (AMD EPYC).", "PBEsol single point of a clean slab, with the search for lower states, in the DFT code (8 atoms): 37 s on 16 vCPUs (AMD EPYC).", "PBEsol states of a free atom in the DFT code (1 atoms): 15 s on 8 vCPUs (AMD EPYC).", "rev-vdW-DF2 single point of a clean slab, with the search for lower states, in the DFT code (8 atoms): 38 s on 16 vCPUs (AMD EPYC).", "rev-vdW-DF2 states of a free atom in the DFT code (1 atoms): 26 s on 8 vCPUs (AMD EPYC).", "RPBE single point of a clean slab, with the search for lower states, in the DFT code (8 atoms): 37 s on 16 vCPUs (AMD EPYC).", "RPBE states of a free atom in the DFT code (1 atoms): 13 s on 8 vCPUs (AMD EPYC)."]}